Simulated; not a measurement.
{"series": "Local modes of N_O–P_Si(-2) across hosts", "what_changes": "the host", "about": "These values are gathered from the members' own records, and the series may have further members that aren't given here. A pair of members is compared in the methods that have both. The methods disagree on it if two put it in opposite orders, each by more than any stated margin, and it's otherwise too close to tell if one is within that margin. Signs are counted likewise. A percentage is null where the mean size is within the margin. Agreement between methods doesn't show that they're right.", "quantities": [{"quantity": "the harmonic wavenumber of the highest local vibrational mode of the defect's light atoms and their neighbours, in cm⁻¹", "methods_and_checks": ["Plane-wave PAW DFT in VASP, by finite displacements, in cells of 64 to 224 sites. Each method relaxes the defect itself, on one fixed lattice. A mode counts as local only outside the host's phonon bands, so a defect with none may still vibrate faster than one whose mode lies in a gap between them. Another method's value is for the mode that is highest in r²SCAN, though it may not be that method's own highest. It's r²SCAN's value times their ratio, which may be from a smaller cell or fewer k-points. A small v is a vacancy. For modes of heavier atoms, r²SCAN passed a check against 45 measured lines in semiconductors, with none in an oxide. It found no mode for one. Its harmonic values of the rest were 2.0% off on average and 9% at worst, and its changes between defects in one host were 8% off, with the right sign in 269 of the 270 that were over 3%. HSE06 was about 2% off, and PBEsol and RPBE 3 to 4% too low."], "members": [{"member": "hafnon, HfSiO₄", "note": "In r²SCAN it lies 5% above the host's phonon bands, but so near them that the longest longitudinal optical waves, which the cell lacks, may reach it. The light atom with the largest share is N (58%), which is nearest to P at 1.56 Å and Hf at 2.11 Å.", "r²SCAN": 1174.0, "HSE06": 1178.0, "PBEsol": 1148.0, "RPBE": 1162.0}, {"member": "zircon, ZrSiO₄", "note": "In r²SCAN it lies 5% above the host's phonon bands, but so near them that the longest longitudinal optical waves, which the cell lacks, may reach it. The light atom with the largest share is N (56%), which is nearest to P at 1.57 Å and Zr at 2.12 Å.", "r²SCAN": 1157.0, "HSE06": 1159.0, "PBEsol": 1128.0, "RPBE": 1139.0}], "agreement": {"margin": 10.0, "all methods": {"on_each_member's_sign": {"agree": 2, "disagree": 0}, "on_each_pair's_order": {"agree": 1, "disagree": 0}}, "HSE06 against r²SCAN": {"on_each_member's_sign": {"agree": 2, "disagree": 0}, "on_each_pair's_order": {"agree": 1, "disagree": 0}, "mean_difference": 3.0, "mean_absolute_difference_as_percent_of_the_mean_size": 0.3, "mean_absolute_difference_in_changes_between_members_as_percent_of_their_mean_size": 11.8}, "PBEsol against r²SCAN": {"on_each_member's_sign": {"agree": 2, "disagree": 0}, "on_each_pair's_order": {"agree": 1, "disagree": 0}, "mean_difference": -27.5, "mean_absolute_difference_as_percent_of_the_mean_size": 2.4, "mean_absolute_difference_in_changes_between_members_as_percent_of_their_mean_size": 17.6}, "RPBE against r²SCAN": {"on_each_member's_sign": {"agree": 2, "disagree": 0}, "on_each_pair's_order": {"agree": 1, "disagree": 0}, "mean_difference": -15.0, "mean_absolute_difference_as_percent_of_the_mean_size": 1.3, "mean_absolute_difference_in_changes_between_members_as_percent_of_their_mean_size": 35.3}}}]}